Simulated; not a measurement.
{"formula": "Na2Cm(CO3)(PO4)", "space_group": "P2_1/m", "property": "magnetic ground state among collinear orders", "method": {"name": "r²SCAN", "program": "dft", "known_error": "On compounds of Ce, Yb and the actinides in our tests, it told rightly whether a magnet has a net moment or is an antiferromagnet in 29 of 41, and gave moments to 30 of 43 that have no magnetic order."}, "notes": ["The moments are spins alone, and a site's is that within a sphere whose radius is about 0.4 of its atom's shortest bond.", "The values with spin–orbit coupling rest on a further run, with no atom moved and the spins started along c. All the others leave it out.", "Nearly all the compounds of Cm from which the hull is built are copies of like elements' compounds, so a missing competing phase is likelier than usual.", "The gap in r²SCAN is typically 20 to 30% too narrow, by our tests.", "With spin–orbit coupling a gap in r²SCAN is usually too narrow, so it needn't be nearer the real one than the gap without."], "caution": "Some of these results are doubtful; see the notes after them.", "values": {"magnetic_order": "antiferromagnetic", "kind_of_order_is_decided_in_this_method": true, "net_moment_μB_per_formula_unit": 0.0, "site_moments_μB": {"Cm": [6.41, -6.41]}, "with_spin_orbit": {"sizes_of_spin_moments_μB": {"Cm": 6.23}}, "without_it_on_the_same_k_points": {"sizes_of_spin_moments_μB": {"Cm": 6.41}}, "list_of_orders": [{"order": "spins opposed in all of the Cm–Cm pairs at 4.62 Å, all at 4.93 Å, none at 5.11 Å and none at 8.50 Å", "energy_meV_per_magnetic_atom": -0.6}, {"order": "the ground state's order (spins opposed in all of the Cm–Cm pairs at 4.62 Å, all at 4.93 Å, none at 5.11 Å and all at 8.50 Å)", "energy_meV_per_magnetic_atom": -0.6}, {"order": "spins opposed in half of the Cm–Cm pairs at 4.62 Å, half at 4.93 Å, all at 5.11 Å and half at 8.50 Å", "energy_meV_per_magnetic_atom": -0.5}, {"order": "spins opposed in none of the Cm–Cm pairs at 4.62 Å, all at 4.93 Å, all at 5.11 Å and none at 8.50 Å", "energy_meV_per_magnetic_atom": -0.4}, {"order": "parallel spins", "energy_meV_per_magnetic_atom": 0}]}, "structure": {"cell": {"a": 5.113, "b": 7.017, "c": 9.412, "beta": 89.44}, "sites": [["Na", "4f", 0.2513, 0.0102, 0.2007], ["Cm", "2e", 0.2201, 0.25, 0.6053], ["C", "2e", 0.2404, 0.25, 0.9064], ["P", "2e", 0.7157, 0.25, 0.4044], ["O", "2e", 0.0165, 0.25, 0.8429], ["O", "2e", 0.2645, 0.25, 0.0385], ["O", "2e", 0.4239, 0.25, 0.3658], ["O", "2e", 0.4447, 0.25, 0.8204], ["O", "2e", 0.7233, 0.25, 0.5705], ["O", "4f", 0.1401, 0.5719, 0.6495]], "relaxed_in": "r²SCAN", "starting_structure": "a guess, made by putting other elements into another crystal's structure, with its cell estimated from like compounds, by learned potentials and a fit to DFT's volumes"}, "ground_state": {"method": "r²SCAN", "program": "dft", "energy_above_hull_meV_per_atom": 47}, "notes_on_the_results": {"notes": ["By their coarse meshes of k-points, the list's energies can be several meV off.", "The lowest orders that were compared lie within 1 meV per magnetic atom of each other, so in this method the crystal would order only below about 10 K, if at all, unless other pairs of spins couple more strongly.", "Spins are opposed in all of the Cm–Cm pairs at 4.62 Å and in all at 4.93 Å. The spins form alternating (010) layers, 3.5 Å apart. The pairs that O bridges at over 140° are Cm–O–Cm at 5.11 Å (165°), all parallel.", "This is the lowest state found from ten collinear starts. The list's distances and energies, per Cm, are from rougher runs with fewer k-points, on the structure relaxed from parallel spins. With the full k-points, and relaxed only where that promised a gain, this state lies 0.5 meV per Cm below parallel spins. Relaxing this order promised next to no gain, so its structure is the one to which the parallel start relaxed. The list leaves out further states, from −0.4 up."]}}